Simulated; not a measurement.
{"formula": "BaPd8P2", "space_group": "C2/m", "property": "plasma frequency and Fermi velocity", "method": {"name": "r²SCAN", "program": "The DFT code and BoltzTraP2 26.3.1", "known_error": "In our tests on 28 metals, its plasma frequencies missed the measured ones by 13% in the median and were mostly too high, most of all in the magnets Fe and FeSn, at 1.7 and 2.6 times the measured."}, "notes": ["BoltzTraP2 interpolated the bands from 814 irreducible k-points. The sums over the Fermi surface are at 300 K, without spin–orbit coupling. The plasma frequency is Drude's, unscreened. All electrons are taken to have one mean free path λ, which isn't calculated. Correlations that make electrons heavier are left out."], "values": {"plasma_frequency_eV": 3.55, "rms_fermi_velocity_1e5_m_per_s": 4.85, "resistivity_times_mean_free_path_1e-16_ohm_m2": 20.1, "lowest_plasma_frequency_eV": 2.53, "highest_plasma_frequency_eV": 4.26, "resistivity_times_mean_free_path_along_best_axis_1e-16_ohm_m2": 15.2, "resistivity_times_mean_free_path_along_worst_axis_1e-16_ohm_m2": 34.3}, "structure": {"cell": {"a": 11.935, "b": 4.074, "c": 9.631, "beta": 128.22}, "sites": [["Ba", "2a", 0, 0, 0], ["Pd", "4i", 0.032, 0, 0.3818], ["Pd", "4i", 0.2475, 0, 0.9022], ["Pd", "4i", 0.3243, 0, 0.6466], ["Pd", "4i", 0.3382, 0, 0.3615], ["P", "4i", 0.4284, 0, 0.2135]], "relaxed_in": "r²SCAN", "starting_structure": "a guess, made by putting other elements into another crystal's structure, and relaxing or resizing it with learned potentials"}, "ground_state": {"method": "r²SCAN", "program": "dft", "energy_above_hull_meV_per_atom": 0, "magnetic_order": "none"}, "notes_on_the_results": {"notes": ["The plasma frequency is 4.26 eV at 2° from the normal to the bc plane, 3.65 along b and 2.53 at 2° from c, with a root mean square of 3.55. On their own k-mesh, these sums have 0.34 states per eV and atom at the Fermi level.", "The resistivity times λ is 15.2 × 10⁻¹⁶ Ω m² at 4° from the normal to the bc plane, 18.4 along b and 34.3 at 4° from c, with a harmonic mean of 20.1."]}, "run_times": {"this_property": ["r²SCAN single point with band energies, 5 runs (11 atoms, 240 k-points): from 16 s (bands at 112 k-points) to 36 s (bands at 319 k-points) on 16 vCPUs (AMD EPYC), summing to 2.2 min.", "BoltzTraP2, band interpolation and Boltzmann transport, 3 runs (11 atoms): from 4 s (7 bands, 112 irreducible k-points) to 6 s (7 bands, 814 irreducible k-points) on 4 vCPUs (AMD EPYC), summing to 15 s.", "Together these used 36 vCPU-minutes."]}}